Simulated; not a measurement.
{"formula": "Y3AgGeS7", "space_group": "P6_3", "property": "lattice thermal conductivity", "of": {"temperature_K": 300}, "method": {"name": "the phonons' Boltzmann equation with three-phonon, four-phonon and isotope scattering, and wave-like tunnelling between branches, on forces from r²SCAN", "program": "The DFT code, phono3py 4.13 and FourPhonon 1.3, with our own scripts for the force constants", "known_error": "In our test of r²SCAN near 300 K on 44 crystals that are bonded in three dimensions, it lay typically 13% above single crystals' measured values and 50% above polycrystals', and one in ten was off by a factor of 2."}, "notes": ["The crystal is taken as perfectly ordered, and any mixing of its elements on one kind of site, as in a solid solution, would usually lower the conductivity, and greatly if their masses differ widely.", "The conductivity is a mean over directions, for the perfect lattice as it is at 0 K, whether or not that survives to this temperature.", "The force constants were fitted to the forces in 58 randomly displaced supercells, with Born charges found by perturbation theory with r²SCAN.", "The strongest bonds set the cubic forces' share, which says little of a loosely held atom.", "The carriers' medians are weighted by the heat that each mode carries, and that of the free path needn't be the product of the other two. These medians follow whichever modes still carry the heat, so more scattering can raise them.", "Branches are counted from the lowest at each wavevector.", "The phonons' mesh has 275 wavevectors, and a listed mode's share of the heat is that of all its equivalent wavevectors together. The modes nearest Γ also stand for the longer waves that the mesh misses, so their shares, and those of the lowest frequencies, depend on the mesh.", "Tunnelling between branches is in the conductivity, and is left out of the shares of the heat and of the medians.", "Wavevectors q are in the reciprocal axes of the conventional cell.", "The remaining notes are on the crystal's structure and ground state.", "r²SCAN puts Cu's and Ag's filled d levels too high, so such a compound's gap is typically 0.6 to 1.1 eV too narrow, and can close."], "caution": "Some of these results are doubtful; see the notes after them.", "structure": {"cell": {"a": 10.01, "c": 5.786}, "sites": [["Ag", "2a", 0, 0, 0], ["Y", "6c", 0.133, 0.3612, 0.3988], ["Ge", "2b", "1/3", "2/3", 0.8139], ["S", "2b", "1/3", "2/3", 0.1921], ["S", "6c", 0.1023, 0.5811, 0.6526], ["S", "6c", 0.1067, 0.2746, 0.9381]], "relaxed_in": "r²SCAN", "starting_structure": "a guess, made by putting other elements into another crystal's structure, and relaxing or resizing it with learned potentials"}, "values": {"conductivity_W_per_m_K": 1.4, "conductivity_by_axis_W_per_m_K": {"a": 1.1, "b": 1.1, "c": 1.9}, "isotopically_pure_conductivity_W_per_m_K": 1.4, "conductivity_in_100_nm_grains_W_per_m_K": 1.2, "conductivity_by_axis_within_one_100_nm_grain_W_per_m_K": {"a": 0.92, "b": 0.92, "c": 1.7}, "frequency_below_which_heat_is_carried_in_100_nm_grains_cm-1": {"50%": 48, "90%": 103}, "percent_of_heat_by_the_lowest_three_branches_in_100_nm_grains": 54, "lattice_thermal_diffusivity_mm2_per_s": 0.78, "isochoric_heat_capacity_MJ_per_m3_K": 1.81, "heat_carriers": {"median_free_path_nm": 16, "median_speed_km_per_s": 2.2, "median_lifetime_ps": 7.4, "percent_of_heat_capacity_that_carries_half_the_heat": 0.75}, "frequency_below_which_heat_is_carried_cm-1": {"50%": 47, "90%": 95}, "percent_of_heat_by_frequency_cm-1": {"0 to 20": 5, "20 to 40": 29, "40 to 60": 38, "60 to 80": 13, "80 to 100": 7, "100 to 120": 3, "120 to 140": 1, "over 140": 5}, "percent_of_heat_by_branch": {"1": 16, "2": 26, "3": 14, "4": 19, "5": 5, "6": 2, "7 to 72": 18}, "modes_that_carry_the_most_heat": [{"branch": 4, "at": "q = (1/5, 0, 1/11)", "equivalent_wavevectors": 12, "frequency_cm-1": 48, "speed_km_per_s": 4.4, "lifetime_ps": 8.1, "percent_of_heat": 7.9}, {"branch": 4, "at": "q = (1/5, 0, 0)", "equivalent_wavevectors": 6, "frequency_cm-1": 41, "speed_km_per_s": 4.0, "lifetime_ps": 12, "percent_of_heat": 6.3}, {"branch": 2, "at": "q = (1/5, 0, 1/11)", "equivalent_wavevectors": 12, "frequency_cm-1": 27, "speed_km_per_s": 2.7, "lifetime_ps": 15, "percent_of_heat": 5.5}, {"branch": 2, "at": "q = (1/5, 0, 0)", "equivalent_wavevectors": 6, "frequency_cm-1": 22, "speed_km_per_s": 2.8, "lifetime_ps": 22, "percent_of_heat": 5.2}, {"branch": 1, "at": "q = (1/5, 0, 0)", "equivalent_wavevectors": 6, "frequency_cm-1": 21, "speed_km_per_s": 2.1, "lifetime_ps": 22, "percent_of_heat": 2.9}, {"branch": 1, "at": "q = (1/5, 0, 1/11)", "equivalent_wavevectors": 12, "frequency_cm-1": 21, "speed_km_per_s": 2.1, "lifetime_ps": 11, "percent_of_heat": 2.8}, {"branch": 2, "at": "q = (0, 0, 1/11)", "equivalent_wavevectors": 2, "frequency_cm-1": 15, "speed_km_per_s": 2.9, "lifetime_ps": 41, "percent_of_heat": 2.4}, {"branch": 2, "at": "q = (1/5, 0, 2/11)", "equivalent_wavevectors": 12, "frequency_cm-1": 36, "speed_km_per_s": 2.5, "lifetime_ps": 9.4, "percent_of_heat": 2.4}], "heat_capacity_weighted_anharmonic_linewidth_percent_of_frequency": 2.6, "cubic_forces_at_classical_thermal_displacements_percent_of_harmonic": 17, "four_phonon_percent_of_heat_carrying_phonons_scattering": 9, "tunnelling_percent_of_conductivity": 18}, "ground_state": {"method": "r²SCAN", "program": "dft", "energy_above_hull_meV_per_atom": 14, "magnetic_order": "none"}, "notes_on_the_results": {"notes": ["The conductivity would be 10% higher without four-phonon scattering, and 2% lower in the relaxation-time approximation.", "Our own correction for the longest sound waves, which phono3py's mesh samples poorly, gives 12% of the conductivity.", "The grains' walls are taken to scatter every phonon. The conductivity in grains includes 0.26 W/(m K) of tunnelling, which was calculated again with the walls' scattering added to the modes' widths. The values by axis within one grain include tunnelling.", "Tunnelling isn't calculated again for the mean values without four-phonon scattering and with one isotope of each element, but is held at 0.26 W/(m K).", "By the fitted force constants, the lowest optical mode at Γ is 33 cm⁻¹, moving the atoms mostly along c, with 82% of its kinetic energy on Ag and 11% on Y; and the lowest mode of the waves that double the cell, at M, is 28 cm⁻¹, moving the atoms mostly along c, with 96% of its kinetic energy on Ag. Under 40 cm⁻¹ the fit can be off by tens of cm⁻¹, and can hide a weak instability. A mode can be low because its atoms are heavy, so these shares needn't show which atom is held most loosely.", "A separate calculation of its harmonic spectrum, by frozen waves, found no imaginary mode at its own wavevectors."]}, "run_times": {"this_property": ["Drawing of randomly displaced supercells: 2 s on 4 vCPUs (AMD EPYC).", "r²SCAN single point, 62 runs: from 10 s (72 atoms, 3 k-points) to 2.0 min (120 atoms, 9 k-points) on 16 vCPUs, summing to 40 min.", "r²SCAN DFPT permittivity and Born charges with their ground state (24 atoms, 45 k-points, further k-points of its own for the field's response): 32 s on 16 vCPUs (Intel Xeon).", "phono3py and FourPhonon, phonon Boltzmann transport with three-phonon scattering and randomly sampled four-phonon processes, after a fit of force constants to given forces (24 atoms, 275 three-phonon q-points): 5.7 min on 16 vCPUs (Intel Xeon).", "Together these used 12 vCPU-hours."]}}